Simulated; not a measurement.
{"series": "Reactions at a model of a pair of neighbouring silanols (silica, as HOSiH2OSiH2OH), at its H–OSiH2OSiH2OH, by way of its other OH: exchange", "what_changes": "the molecule", "about": "These values are gathered from the members' own records, and the series may have further members that aren't given here. A pair of members is compared in the methods that have both. The methods disagree on it if two put it in opposite orders, each by more than any stated margin, and it's otherwise too close to tell if one is within that margin. Signs are counted likewise. A percentage is null where the mean size is within the margin. Agreement between methods doesn't show that they're right.", "quantities": [{"quantity": "the enthalpy of the fastest path's highest saddle over the free reactants at 298 K, in kJ/mol", "methods_and_checks": ["Single points in def2-TZVPD in PySCF, on ωB97X-D3(BJ) structures (or in a few cases ωB97X-V's) that the learned potential OrbMol-v2 proposed, with harmonic thermal terms. Each is one reaction of free molecules in the gas, which was listed by rule, and the pair may react faster in another way. Against measurements on small molecules, ωB97M-V missed three of our five marks. Its reaction enthalpies are off by 7 kJ/mol on average (8%) in 27 cases with no transition metal, which passed, and by 20 (24%) in 14 with one, which missed. Its 16 rates of abstraction are off threefold on average, which passed. Its 12 other rates are off twentyfold, and their changes between like cases by 106%, which missed. The worst are its only two of transition metals: Ti(NMe2)4 with NH3 is ten million times too slow, for no known reason, and Fe(CO)4 with H2, which changes spin, 20,000 times too fast. Its 20 activation energies are off by 7 kJ/mol (42%), which missed. In that order CCSD(T), which lacks that Ti case, is off by 6%, 16%, elevenfold, eightfold and 21%. Four more cases have no calculated rate. Nearly all the rates are of silanes and germanes, and none is of Mo, W, Ru, Rh or Ir, nor of an exchange between centres, a silylation, an addition to an oxo or a transfer of O. The second reactant is a small molecule that stands for one site of a surface, and its other groups only cap the bonds that would go on into the solid. It's free in the gas, so it lacks the solid's stiffness, crowding and neighbouring sites, and a cap that bends round and binds can set a value or a trend. Each molecule is taken as a monomer, though some dimerise, as many of Al's do. No site's model was checked against a measurement on a surface. So a small difference between two sites may be chance."], "members": [{"member": "Al(CH3CH(CH3)O)(CH3)2 + HOSiH2OSiH2OH → Al(OSiH2OSiH2OH)(CH3)2 + CH3CH(CH3)OH", "note": "Only paths on which the neighbouring OH passes the proton on were sought here, and the direct one may be lower. Its own record has other doubts.", "ωB97M-V": -105.3, "PW6B95-D3(BJ)": -101.2, "PBE0-D3(BJ)": -117.3, "r²SCAN-D4": -123.7}, {"member": "Hf(CH3O)(MeCp)2(CH3) + HOSiH2OSiH2OH → Hf(OSiH2OSiH2OH)(MeCp)2(CH3) + CH3OH (MeCp is methylcyclopentadienyl, C6H7)", "note": "Only paths on which the neighbouring OH passes the proton on were sought here, and the direct one may be lower. Its own record has other doubts.", "ωB97M-V": -10.7, "PW6B95-D3(BJ)": -11.4, "PBE0-D3(BJ)": -12.5, "r²SCAN-D4": -13.9}, {"member": "Hf(N(CH3)2)3Cp + HOSiH2OSiH2OH → Hf(OSiH2OSiH2OH)(N(CH3)2)3 + CpH (Cp is cyclopentadienyl, C5H5)", "note": "Only paths on which the neighbouring OH passes the proton on were sought here, and the direct one may be lower. Its own record has other doubts.", "ωB97M-V": 80.5, "PW6B95-D3(BJ)": 82.8, "PBE0-D3(BJ)": 65.6, "r²SCAN-D4": 52.1}, {"member": "HfCp2Cl2 + HOSiH2OSiH2OH → Hf(OSiH2OSiH2OH)Cp2Cl + HCl (Cp is cyclopentadienyl, C5H5)", "note": "Only paths on which the neighbouring OH passes the proton on were sought here, and the direct one may be lower.", "ωB97M-V": 11.0, "PW6B95-D3(BJ)": 13.6, "PBE0-D3(BJ)": 4.6, "r²SCAN-D4": 2.4}, {"member": "HfCpCl3 + HOSiH2OSiH2OH → Hf(OSiH2OSiH2OH)CpCl2 + HCl (Cp is cyclopentadienyl, C5H5)", "note": "Only paths on which the neighbouring OH passes the proton on were sought here, and the direct one may be lower.", "ωB97M-V": -4.1, "PW6B95-D3(BJ)": 0.2, "PBE0-D3(BJ)": -7.2, "r²SCAN-D4": -12.1}, {"member": "HfI4 + HOSiH2OSiH2OH → Hf(OSiH2OSiH2OH)I3 + HI", "note": "Only paths on which the neighbouring OH passes the proton on were sought here, and the direct one may be lower. Its own record has other doubts.", "ωB97M-V": -30.7, "PW6B95-D3(BJ)": -23.1, "PBE0-D3(BJ)": -30.2, "r²SCAN-D4": -23.7}, {"member": "MoCl5 + HOSiH2OSiH2OH → Mo(OSiH2OSiH2OH)Cl4 + HCl", "note": "Only paths on which the neighbouring OH passes the proton on were sought here, and the direct one may be lower. Its own record has other doubts.", "ωB97M-V": -21.3, "PW6B95-D3(BJ)": -18.3, "PBE0-D3(BJ)": -22.2, "r²SCAN-D4": -22.3}, {"member": "MoOCl4 + HOSiH2OSiH2OH → MoO(OSiH2OSiH2OH)Cl3 + HCl", "note": "Only paths on which the neighbouring OH passes the proton on were sought here, and the direct one may be lower.", "ωB97M-V": -2.5, "PW6B95-D3(BJ)": 2.0, "PBE0-D3(BJ)": -5.6, "r²SCAN-D4": -7.0}, {"member": "MoOF4 + HOSiH2OSiH2OH → MoO(OSiH2OSiH2OH)F3 + HF", "note": "Only paths on which the neighbouring OH passes the proton on were sought here, and the direct one may be lower. Its own record has other doubts.", "ωB97M-V": -9.8, "PW6B95-D3(BJ)": -5.3, "PBE0-D3(BJ)": -13.1, "r²SCAN-D4": -19.9}, {"member": "Si(CH3)2(N(CH3)2)2 + HOSiH2OSiH2OH → Si(CH3)2(N(CH3)2)(OSiH2OSiH2OH) + HN(CH3)2", "note": "Only paths on which the neighbouring OH passes the proton on were sought here, and the direct one may be lower. The highest saddle is also held by another of the model's groups (N–Si 2.18 Å, order 0.41). Unless that is a neighbouring group of the site itself, a surface may not offer it, so the saddle may lie too low. Its own record has other doubts.", "ωB97M-V": 62.0, "PW6B95-D3(BJ)": 63.1, "PBE0-D3(BJ)": 55.5, "r²SCAN-D4": 51.4}, {"member": "Si(CH3)3(NHSi(CH3)3) + HOSiH2OSiH2OH → Si(CH3)3(OSiH2OSiH2OH) + Si(CH3)3(NH2)", "note": "Only paths on which the neighbouring OH passes the proton on were sought here, and the direct one may be lower. Its own record has other doubts.", "ωB97M-V": 58.2, "PW6B95-D3(BJ)": 56.5, "PBE0-D3(BJ)": 50.4, "r²SCAN-D4": 49.1}, {"member": "Si(CH3)3(OCH3) + HOSiH2OSiH2OH → Si(CH3)3(OSiH2OSiH2OH) + CH3OH", "note": "Only paths on which the neighbouring OH passes the proton on were sought here, and the direct one may be lower.", "ωB97M-V": 108.4, "PW6B95-D3(BJ)": 111.5, "PBE0-D3(BJ)": 105.1, "r²SCAN-D4": 101.1}, {"member": "Si(OCH3)3(CH2CH2CH3) + HOSiH2OSiH2OH → Si(OCH3)2(CH2CH2CH3)(OSiH2OSiH2OH) + CH3OH", "note": "Only paths on which the neighbouring OH passes the proton on were sought here, and the direct one may be lower.", "ωB97M-V": 69.0, "PW6B95-D3(BJ)": 71.2, "PBE0-D3(BJ)": 60.4, "r²SCAN-D4": 53.7}, {"member": "SiCl3(CH2CH2CH3) + HOSiH2OSiH2OH → SiCl2(CH2CH2CH3)(OSiH2OSiH2OH) + HCl", "note": "Only paths on which the neighbouring OH passes the proton on were sought here, and the direct one may be lower. Its own record has other doubts.", "ωB97M-V": 57.1, "PW6B95-D3(BJ)": 58.1, "PBE0-D3(BJ)": 49.4, "r²SCAN-D4": 49.5}, {"member": "WCl5 + HOSiH2OSiH2OH → W(OSiH2OSiH2OH)Cl4 + HCl", "note": "Only paths on which the neighbouring OH passes the proton on were sought here, and the direct one may be lower. Its own record has other doubts.", "ωB97M-V": -45.1, "PW6B95-D3(BJ)": -39.3, "PBE0-D3(BJ)": -42.9, "r²SCAN-D4": -41.1}, {"member": "WF6 + HOSiH2OSiH2OH → W(OSiH2OSiH2OH)F5 + HF", "note": "Only paths on which the neighbouring OH passes the proton on were sought here, and the direct one may be lower.", "ωB97M-V": 46.9, "PW6B95-D3(BJ)": 47.4, "PBE0-D3(BJ)": 46.7, "r²SCAN-D4": 38.1}, {"member": "Zr(N(CH3)2)4 + HOSiH2OSiH2OH → Zr(OSiH2OSiH2OH)(N(CH3)2)3 + HN(CH3)2", "note": "Only paths on which the neighbouring OH passes the proton on were sought here, and the direct one may be lower. Its own record has other doubts.", "ωB97M-V": -73.0, "PW6B95-D3(BJ)": -69.4, "PBE0-D3(BJ)": -74.8, "r²SCAN-D4": -76.8}], "agreement": {"margin": 4.0, "all methods": {"on_each_member's_sign": {"agree": 14, "disagree": 0, "too_close_to_tell": 3}, "on_each_pair's_order": {"agree": 120, "disagree": 1, "too_close_to_tell": 15}}, "PW6B95-D3(BJ) against ωB97M-V": {"on_each_member's_sign": {"agree": 15, "disagree": 0, "too_close_to_tell": 2}, "on_each_pair's_order": {"agree": 132, "disagree": 0, "too_close_to_tell": 4}, "mean_difference": 2.81, "mean_absolute_difference_as_percent_of_the_mean_size": 6.6, "mean_absolute_difference_in_changes_between_members_as_percent_of_their_mean_size": 4.0}, "PBE0-D3(BJ) against ωB97M-V": {"on_each_member's_sign": {"agree": 16, "disagree": 0, "too_close_to_tell": 1}, "on_each_pair's_order": {"agree": 130, "disagree": 0, "too_close_to_tell": 6}, "mean_difference": -4.63, "mean_absolute_difference_as_percent_of_the_mean_size": 10.6, "mean_absolute_difference_in_changes_between_members_as_percent_of_their_mean_size": 7.7}, "r²SCAN-D4 against ωB97M-V": {"on_each_member's_sign": {"agree": 15, "disagree": 0, "too_close_to_tell": 2}, "on_each_pair's_order": {"agree": 122, "disagree": 0, "too_close_to_tell": 14}, "mean_difference": -7.86, "mean_absolute_difference_as_percent_of_the_mean_size": 19.6, "mean_absolute_difference_in_changes_between_members_as_percent_of_their_mean_size": 13.2}}}]}